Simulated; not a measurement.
{"formula": "Lu2PoS2", "space_group": "Immm", "property": "band gap", "method": {"name": "HSE06, without phonons or spin–orbit coupling, but for the values that name the coupling", "program": "dft", "known_error": "We have no test against measurement on compounds of Po or At, and in our tests on 56 of Tl, Pb or Bi, HSE06 without spin–orbit coupling missed the measured gap by 0.5 eV on average, and was usually too wide."}, "notes": ["HSE06's band edges were sought on its k-mesh, at points where the ground state's bands lie at or near their edges, and where its own levels pointed to a narrower gap. So a place that symmetry doesn't fix is usually taken from those bands, and is only rough.", "The change that spin–orbit coupling makes to the gap is from HSE06 made self-consistent with it.", "In our tests on 16 gaps under 4 eV, HSE06 with the coupling was 0.2 eV narrower than measured on average, and it can be 1 eV narrower in an ionic crystal.", "Coordinates of k are in the reciprocal axes of the conventional cell.", "The remaining notes are on the crystal's structure and ground state.", "Nearly all the compounds of Po from which the hull is built are copies of like elements' compounds, so a missing competing phase is likelier than usual."], "values": {"band_gap_eV": 2.05, "gap_type": "indirect", "valence_top_at": "Γ", "conduction_bottom_at": "near k = (0.28, 0, 1)", "least_direct_gap_eV": 2.4, "least_direct_gap_at": "near k = (0.36, 0, 1)", "band_gap_with_spin_orbit_eV": 1.62, "least_direct_gap_with_spin_orbit_eV": 2.17}, "structure": {"cell": {"a": 4.111, "b": 5.235, "c": 13.282}, "sites": [["Lu", "4i", 0, 0, 0.1706], ["Po", "2b", 0, 0.5, 0.5], ["S", "4j", 0.5, 0, 0.2988]], "relaxed_in": "r²SCAN+rVV10", "starting_structure": "a guess, made by putting other elements into another crystal's structure, with its cell estimated from like compounds, by learned potentials and a fit to DFT's volumes"}, "ground_state": {"method": "r²SCAN+rVV10", "program": "dft", "energy_above_hull_meV_per_atom": 21, "band_gap_eV": 1.64, "band_gap_with_spin_orbit_eV": 1.26, "magnetic_order": "none"}, "run_times": {"this_property": ["HSE06 single point with band energies, 2 runs (5 atoms): 11 s (72 k-points, bands at 3 k-points) and 12 s (32 k-points, bands at 2 k-points) on 16 vCPUs (AMD EPYC).", "HSE06+SOC single point with band energies (5 atoms, 32 k-points, bands at 2 k-points): 83 s on 16 vCPUs (AMD EPYC).", "Together these used 28 vCPU-minutes."]}}